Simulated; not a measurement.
{"material": "Pm-3m ScAl₃(100) on Cmcm InBr(010)", "family": "metals on semiconductors and insulators", "design": {"substrate": "InBr", "film": "ScAl3", "fit": 1}, "method": "One abrupt interface between two stoichiometric slabs in vacuum, at 0 K, with the film strained to the substrate. Indices are on the axes of each space group's standard setting. Each crystal was relaxed beforehand in r²SCAN+rVV10 in VASP. The learned potential PET-MAD ranked its faces and endings, and with D3 chose the arrangement, and but for magnetic metals and some other magnets set the film's thinning and inner displacements and each slab's far face, which DFT holds as they are. r²SCAN+rVV10 in our DFT code (PAW, 480 eV, dipole correction) relaxed up to 6 Å on each side of the interface, and the same atoms of each slab alone, for up to three pairs of endings. The values are those of the pair with the highest work of separation less the cost of its two cuts, which is the potential's less what the bare slabs gain in DFT. Band edges are those of the unstrained bulk crystals in HSE06, plus any spin–orbit shift from r²SCAN in VASP, lined up by the atoms' potentials in each slab's middle, and followed to the interface along any field there.", "check_against_measurements": {"summary": "The barriers were compared with published measurements on 249 pairs, whatever face was measured and with a pair's two barriers related by its measured gap, and were 0.45 eV off for electrons and 0.53 for holes (root mean square), with the largest misses on wide gaps. Their differences between two substrates under one metal beat predicting none, though for electrons only narrowly without the gaps of over 5 eV, but those between two metals on one substrate didn't: they were 0.44 eV off against 0.38, though 70% of those measured at 0.2 eV or more had the right sign. The works were compared with those of 62 pairs, mostly from liquid drops on ceramics or glass and then raised by 28% (the median by which the solid metals' calculated surface energies exceed their liquids' measured surface tensions), and were 0.76 J/m² too high on average, most of all on nitrides, SiC and diamond, and their differences were worse than predicting none (1.04 against 0.54 J/m²). The dipole is unchecked. Where two metals' barriers were calculated to differ by 0.65 eV or more, the measured difference was typically a third of that, so a ranking of metals is the calculation's, and may not hold in real contacts. The 25 electron barriers that were calculated at 0.6 eV or less, with 1.5 eV or more for holes, were 0.5 eV too low on average. About a fifth of the library was added after this comparison: most of its magnets, ordered alloys and semimetals, every crystal of over 24 atoms, and those with Pr, Nd or a noble gas. Eleven electron barriers with those metals, seven of them Cr's, were then 0.77 eV off, or 0.43 without Cr on BN, which was 2.2 eV too low. Three more were stopped unfinished.", "properties": {"electron barrier": {"bar": "missed, with an error in a change of substrate of 0.63 eV, against a bar of 0.40 and 1.31 for predicting no change", "least_change_taken_as_resolved": "0.65 eV"}, "hole barrier": {"bar": "missed, with an error in a change of substrate of 0.80 eV, against a bar of 0.40 and 1.71 for predicting no change", "least_change_taken_as_resolved": "0.8 eV"}}, "failed": {"a barrier's change between two metals on one substrate": "an error of 0.44 eV, against a bar of 0.40 and 0.38 for predicting no change", "work of separation": "an error in a change of 1.04 J/m², against a bar of 0.45 and 0.54 for predicting no change"}}, "known_limit": "Against measurements of liquid metals on crystals with a gap, this method's works of separation did worse than predicting no change. They are those of ideal, clean faces, and can be many times the measured ones, above all on diamond, SiC and nitrides. Our DFT code often warns that a k-mesh, which is shifted off Γ, lacks the crystal's symmetry. For 107 bulk crystals with that warning, the HSE06 gaps were within 0.1 eV of VASP's. Its effect on the slabs is untested.", "warnings": ["Nothing tests how far the two crystals would react in time, or whether this interface could be grown. Other faces, endings or oxygen contents can give very different values."], "substrate": {"formula": "InBr", "space_group": "Cmcm", "lattice_lengths_A": [4.499, 12.216, 4.54], "face": "(010)", "cells_in_the_ending": 1, "outer_planes_before_relaxing": "In, Br at 0.6 Å, Br at 3.0 Å", "on_the_relaxed_bare_face": "each element's outermost atom lies at a depth of 0.0 Å for In and 0.6 Å for Br", "hse06_gap_eV": 1.31, "r2scan_rvv10_gap_without_spin_orbit_coupling_eV": 1.1, "spin_orbit_coupling_included": true, "bare_ionisation_energy_eV": 4.47, "bare_electron_affinity_eV": 3.16}, "film": {"formula": "ScAl3", "space_group": "Pm-3m", "lattice_lengths_A": [4.079, 4.079, 4.079], "face": "(100)", "cells_in_the_ending": 1, "outer_planes_before_relaxing": "ScAl, Al₂ at 2.0 Å", "on_the_relaxed_bare_face": "each element's outermost atom lies at a depth of 0.0 Å for Sc and 0.1 Å for Al", "note": "The lattice lengths are the unstrained crystal's, and the bare levels the strained film's.", "bare_work_function_eV": 3.73}, "fit": "5 cells of ScAl₃(100) on 4 of InBr(010), with [02-1] along [100], in 81.7 Å² and 124 atoms; the film is strained by −0.5% and −1.4% in the plane and +0.8% along its normal", "values": {"electron_barrier_eV": 0.17, "hole_barrier_eV": 1.14, "work_of_separation_J_per_m2": 0.67, "shortest_distance_across_A": 2.77, "interface_dipole_eV": 0.41}, "standard_errors": {}, "definitions": {"electron_barrier_eV": "The substrate's conduction edge less the Fermi level.", "hole_barrier_eV": "The Fermi level less the substrate's valence edge.", "work_of_separation_J_per_m2": "The energy to part the interface into two relaxed slabs, with the film still strained.", "shortest_distance_across_A": "The shortest distance between an atom of the substrate and one of the film.", "interface_dipole_eV": "How far joining raises the film's levels against the substrate's, from where a common vacuum level puts them."}, "search": ["the learned potential PET-MAD, with D3's dispersion, relaxed 32 placings of 2 pairs of endings, and has a work of separation of 0.67 J/m² for this one", "InBr ends, before relaxing and in one cell of its face, in In, Br at 0.6 Å, Br at 3.0 Å", "ScAl₃ ends, before relaxing and in one cell of its face, in ScAl, Al₂ at 2.0 Å"], "other_endings": ["in the same DFT with ScAl₃ ending in Al₂, ScAl at 2.0 Å, which ranks 0.16 J/m² behind: electron barrier 0.68 eV, hole barrier 0.62 eV, dipole +0.57 eV and work of separation 0.54 J/m², with a bare work function of 4.41 eV for ScAl₃ and Al–Br nearest across (its joined cell's furthest atom, of In, moved 0.82 Å)"], "bonding": "shortest distance across 2.77 Å (Sc–Br, the film's atom first); contacts within 1.17 times their covalent radii and 0.7 Å of both atoms' shortest: Sc–Br 2.4 per nm² at 2.77 Å, Al–In 1.2 per nm² at 2.96 Å, Sc–In 4.9 per nm² at 2.97–3.06 Å", "structure": {"cell_A": [[8.998, 0.0, 0.0], [0.0, 9.08, 0.0], [0.0, 0.0, 50.4]], "symbols": "In Br Br In In Br Br In In Br Br In In Br Br In In Br Br In In Br Br In In Br Br In In Br Br In In Br Br In In Br Br In In Br Br In In Br Br In In Br Br In In Br Br In In Br Br In In Br Br In Al Al Sc Al Al Al Sc Al Al Al Sc Al Al Al Sc Al Al Al Sc Al Al Al Sc Al Al Al Sc Al Al Al Sc Al Al Al Sc Al Al Al Sc Al Al Al Sc Al Al Al Sc Al Al Al Sc Al Al Al Sc Al Al Al Sc Al", "substrate_atoms": 64, "positions_from_the_learned_potential_A": [[4.5, 3.4, 7.67], [2.25, 1.14, 8.26], [0.0, 3.41, 10.66], [2.25, 1.14, 11.24], [2.25, 3.4, 13.82], [0.0, 1.14, 14.41], [2.25, 3.4, 16.8], [0.0, 1.14, 17.4], [4.5, 3.4, 19.92], [2.25, 1.14, 20.52], [0.0, 3.4, 22.91], [2.25, 1.14, 23.5], [2.38, 3.35, 26.06], [8.91, 1.46, 26.71], [2.55, 2.93, 29.48], [0.15, 1.09, 29.7], [4.5, 7.94, 7.67], [2.25, 5.68, 8.26], [0.0, 7.95, 10.66], [2.25, 5.68, 11.24], [2.25, 7.94, 13.82], [0.0, 5.67, 14.41], [2.25, 7.94, 16.8], [0.0, 5.67, 17.4], [4.5, 7.94, 19.92], [2.25, 5.67, 20.52], [0.0, 7.94, 22.91], [2.25, 5.67, 23.5], [2.25, 7.97, 25.99], [0.15, 5.36, 26.7], [1.89, 8.1, 28.82], [8.93, 5.63, 29.63], [0.0, 3.4, 7.67], [6.75, 1.14, 8.26], [4.5, 3.41, 10.66], [6.75, 1.14, 11.24], [6.75, 3.4, 13.82], [4.5, 1.14, 14.41], [6.75, 3.4, 16.8], [4.5, 1.14, 17.4], [9.0, 3.4, 19.92], [6.75, 1.14, 20.52], [4.5, 3.4, 22.91], [6.75, 1.14, 23.5], [6.67, 3.44, 26.05], [4.63, 0.96, 26.76], [6.34, 4.05, 29.49], [4.71, 0.75, 29.87], [0.0, 7.94, 7.67], [6.75, 5.68, 8.26], [4.5, 7.95, 10.66], [6.75, 5.68, 11.24], [6.75, 7.94, 13.82], [4.5, 5.67, 14.41], [6.75, 7.94, 16.8], [4.5, 5.67, 17.4], [9.0, 7.94, 19.92], [6.75, 5.67, 20.52], [4.5, 7.94, 22.91], [6.75, 5.67, 23.5], [6.68, 7.94, 25.89], [4.37, 5.94, 26.87], [7.21, 7.79, 28.66], [4.66, 6.55, 29.83], [1.69, 4.5, 42.73], [7.99, 5.41, 42.73], [0.79, 6.31, 40.61], [8.89, 3.59, 40.67], [1.7, 4.5, 38.57], [8.0, 5.41, 38.57], [0.8, 6.32, 36.51], [8.9, 3.59, 36.51], [1.7, 4.49, 34.43], [7.97, 5.41, 34.42], [0.81, 6.32, 32.38], [8.91, 3.59, 32.54], [3.49, 0.87, 42.73], [0.8, 1.78, 42.73], [2.59, 2.68, 40.61], [1.69, 9.04, 40.67], [3.49, 0.87, 38.57], [0.8, 1.78, 38.57], [2.59, 2.69, 36.53], [1.69, 9.04, 36.52], [3.48, 0.89, 34.44], [0.82, 1.79, 34.43], [2.6, 2.71, 32.23], [1.68, 9.07, 32.51], [7.09, 2.68, 42.73], [4.39, 3.59, 42.73], [6.19, 4.5, 40.61], [5.29, 1.77, 40.67], [7.09, 2.68, 38.57], [4.4, 3.59, 38.57], [6.2, 4.5, 36.53], [5.29, 1.77, 36.51], [7.1, 2.7, 34.44], [4.39, 3.6, 34.43], [6.2, 4.45, 32.23], [5.29, 1.78, 32.61], [8.89, 8.13, 42.73], [6.19, 9.04, 42.73], [7.99, 0.87, 40.61], [7.09, 7.22, 40.67], [8.89, 8.13, 38.57], [6.2, 9.04, 38.57], [7.99, 0.86, 36.51], [7.1, 7.22, 36.52], [8.89, 8.13, 34.43], [6.19, 9.02, 34.44], [7.98, 0.88, 32.39], [7.09, 7.2, 32.48], [5.29, 6.32, 42.73], [2.6, 7.23, 42.73], [4.39, 8.13, 40.61], [3.49, 5.41, 40.67], [5.29, 6.31, 38.57], [2.6, 7.22, 38.57], [4.4, 8.13, 36.52], [3.5, 5.41, 36.51], [5.31, 6.3, 34.42], [2.6, 7.24, 34.44], [4.39, 8.14, 32.35], [3.5, 5.41, 32.53]], "relaxed_positions_A": [[4.5, 3.4, 7.67], [2.25, 1.14, 8.26], [0.0, 3.41, 10.66], [2.25, 1.14, 11.24], [2.25, 3.4, 13.82], [0.0, 1.14, 14.41], [2.25, 3.4, 16.8], [0.0, 1.14, 17.4], [4.5, 3.4, 19.92], [2.25, 1.14, 20.52], [0.0, 3.4, 22.91], [2.25, 1.14, 23.5], [2.35, 3.36, 26.08], [8.9, 1.46, 26.64], [2.54, 2.9, 29.47], [0.13, 1.12, 29.67], [4.5, 7.94, 7.67], [2.25, 5.68, 8.26], [0.0, 7.95, 10.66], [2.25, 5.68, 11.24], [2.25, 7.94, 13.82], [0.0, 5.67, 14.41], [2.25, 7.94, 16.8], [0.0, 5.67, 17.4], [4.5, 7.94, 19.92], [2.25, 5.67, 20.52], [0.0, 7.94, 22.91], [2.25, 5.67, 23.5], [2.24, 7.96, 25.95], [0.12, 5.33, 26.67], [1.88, 8.15, 28.73], [8.92, 5.66, 29.61], [0.0, 3.4, 7.67], [6.75, 1.14, 8.26], [4.5, 3.41, 10.66], [6.75, 1.14, 11.24], [6.75, 3.4, 13.82], [4.5, 1.14, 14.41], [6.75, 3.4, 16.8], [4.5, 1.14, 17.4], [9.0, 3.4, 19.92], [6.75, 1.14, 20.52], [4.5, 3.4, 22.91], [6.75, 1.14, 23.5], [6.68, 3.43, 26.07], [4.62, 0.95, 26.68], [6.35, 4.07, 29.49], [4.74, 0.79, 29.87], [0.0, 7.94, 7.67], [6.75, 5.68, 8.26], [4.5, 7.95, 10.66], [6.75, 5.68, 11.24], [6.75, 7.94, 13.82], [4.5, 5.67, 14.41], [6.75, 7.94, 16.8], [4.5, 5.67, 17.4], [9.0, 7.94, 19.92], [6.75, 5.67, 20.52], [4.5, 7.94, 22.91], [6.75, 5.67, 23.5], [6.64, 7.95, 25.85], [4.33, 5.93, 26.91], [7.2, 7.78, 28.59], [4.68, 6.62, 29.82], [1.7, 4.5, 42.76], [8.0, 5.41, 42.76], [0.79, 6.31, 40.65], [8.89, 3.59, 40.71], [1.7, 4.49, 38.61], [8.0, 5.41, 38.61], [0.8, 6.32, 36.54], [8.9, 3.59, 36.55], [1.7, 4.48, 34.45], [7.98, 5.4, 34.44], [0.81, 6.3, 32.4], [8.91, 3.58, 32.55], [3.5, 0.86, 42.76], [0.8, 1.77, 42.76], [2.59, 2.68, 40.65], [1.7, 9.04, 40.71], [3.5, 0.86, 38.61], [0.8, 1.77, 38.61], [2.59, 2.69, 36.57], [1.7, 9.04, 36.56], [3.48, 0.87, 34.46], [0.82, 1.78, 34.45], [2.61, 2.7, 32.23], [1.7, 9.05, 32.48], [7.09, 2.68, 42.76], [4.4, 3.59, 42.76], [6.19, 4.5, 40.65], [5.29, 1.77, 40.71], [7.09, 2.68, 38.61], [4.4, 3.59, 38.61], [6.2, 4.49, 36.56], [5.29, 1.77, 36.54], [7.1, 2.7, 34.46], [4.39, 3.6, 34.45], [6.2, 4.45, 32.23], [5.28, 1.78, 32.61], [8.89, 8.13, 42.76], [6.2, 9.04, 42.76], [7.99, 0.86, 40.65], [7.09, 7.22, 40.71], [8.89, 8.13, 38.61], [6.2, 9.04, 38.61], [7.99, 0.86, 36.54], [7.1, 7.22, 36.56], [8.9, 8.13, 34.45], [6.19, 9.02, 34.47], [7.98, 0.88, 32.4], [7.11, 7.2, 32.46], [5.29, 6.31, 42.76], [2.6, 7.22, 42.76], [4.39, 8.13, 40.65], [3.5, 5.4, 40.71], [5.3, 6.31, 38.61], [2.6, 7.22, 38.61], [4.4, 8.13, 36.55], [3.5, 5.41, 36.54], [5.31, 6.3, 34.44], [2.61, 7.23, 34.46], [4.4, 8.13, 32.38], [3.5, 5.4, 32.54]], "largest_force_eV_per_A": 0.027}, "run_times": ["structure search with the learned potential PET-MAD and D3 (124 atoms): 193 s on 16 vCPUs (AMD EPYC).", "r²SCAN+rVV10 potentials and edges of a bulk crystal in our DFT code (4 atoms): 7 s on 16 vCPUs (AMD EPYC).", "HSE06 band edges of a bulk crystal in our DFT code (4 atoms): 8 s on 16 vCPUs (AMD EPYC).", "r²SCAN+rVV10 relaxation of a slab in our DFT code, 5 runs (60 to 124 atoms): 46 to 620 s each on 16 vCPUs (Intel Xeon).", "r²SCAN+rVV10 single point of a slab in our DFT code, 5 runs (60 to 124 atoms): 39 to 312 s each on 16 vCPUs (AMD EPYC, Intel Xeon)."]}